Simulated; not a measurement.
{"series": "Wet etching by H₃O⁺ (hydrolysis), with 3 further water molecules: M(OH)₂(H₂O)–SbH₂", "what_changes": "the element M", "about": "These values are gathered from the members' own records, and the series may have further members that aren't given here. A pair of members is compared in the methods that have both. The methods disagree on it if two put it in opposite orders, each by more than any stated margin, and it's otherwise too close to tell if one is within that margin. Signs are counted likewise. A percentage is null where the mean size is within the margin. Agreement between methods doesn't show that they're right.", "quantities": [{"quantity": "the free-energy barrier at 25 °C, in kJ/mol, as the largest rise from the separate reactants, their complex or an intermediate", "methods_and_checks": ["Each cluster is a free molecule, whose name gives the bond that breaks after a dash, or as atoms 1 and 2 of its SMILES, and one step's rate isn't a film's etch rate. The functionals' values are def2-TZVPD single points by PySCF 2.15.1, in SMD water unless another continuum is named, on B3LYP-D4's structures, which a learned potential proposed, and with B3LYP-D4's vibrations. Any CCSD(T) is Psi4 1.11's DLPNO, with MP2's correction to the basis limit and ωB97M-V's solvation. The separate reactants are the cluster alone, and the etchant with its waters, each at 1 mol/L but for water, which is pure. Every method's barrier is along the path whose top is the lowest found by ωB97M-V, though it may start from a minimum beside that path, and every method's highest free energy is on that same path, which needn't be the lowest by the other methods. These calculations missed their check against measurements. ωB97M-V's barriers are 13 kJ/mol (17%) off on average for molecules in water, and order 49 of 53 clearly different pairs rightly, but its differences are about as far off as the measured ones are large. Against films' etch rates it's 27 kJ/mol (30%) off for Si, Ge and their compounds, and 44 (54%) too low for metals' oxides. It orders only 24 of 35 clear pairs of films rightly, and wrongly makes nitride faster than silica in dilute HF, and Ge slower than Si in H₂O₂.", "A metal starts with at most four neighbours here, fewer than it has in many solids, and so may react far more easily than its film. Its levels include its uptake of water, which is taken to be fast, so they aren't like for like with a nonmetal's. It can take up only the case's own few waters, which it shares with any second metal, so it may still have too few.", "Water's own path also runs in such a bath, so a barrier above water's doesn't mean that this etchant slows the step."], "members": [{"member": "Al(OH)₂(H₂O)–SbH₂", "note": "Hydrolysis.", "ωB97M-V": 23.6, "PBE0-D3(BJ)": 41.8, "r²SCAN-D4": 33.1, "LC-ωPBE-D3(BJ)": 36.5, "ωB97M-V in C-PCM": 29.1}, {"member": "Ga(OH)₂(H₂O)–SbH₂", "note": "Hydrolysis.", "ωB97M-V": 97.4, "PBE0-D3(BJ)": 88.0, "r²SCAN-D4": 88.1, "LC-ωPBE-D3(BJ)": 77.5, "ωB97M-V in C-PCM": 115.7}, {"member": "In(OH)₂(H₂O)–SbH₂", "note": "Hydrolysis.", "ωB97M-V": 133.4, "PBE0-D3(BJ)": 120.8, "r²SCAN-D4": 123.4, "LC-ωPBE-D3(BJ)": 114.3, "ωB97M-V in C-PCM": 153.0}], "agreement": {"margin": 4.0, "all methods": {"on_each_member's_sign": {"agree": 3, "disagree": 0}, "on_each_pair's_order": {"agree": 3, "disagree": 0}}, "PBE0-D3(BJ) against ωB97M-V": {"on_each_member's_sign": {"agree": 3, "disagree": 0}, "on_each_pair's_order": {"agree": 3, "disagree": 0}, "mean_difference": -1.27, "mean_absolute_difference_as_percent_of_the_mean_size": 15.8, "mean_absolute_difference_in_changes_between_members_as_percent_of_their_mean_size": 28.1}, "r²SCAN-D4 against ωB97M-V": {"on_each_member's_sign": {"agree": 3, "disagree": 0}, "on_each_pair's_order": {"agree": 3, "disagree": 0}, "mean_difference": -3.27, "mean_absolute_difference_as_percent_of_the_mean_size": 11.3, "mean_absolute_difference_in_changes_between_members_as_percent_of_their_mean_size": 17.8}, "LC-ωPBE-D3(BJ) against ωB97M-V": {"on_each_member's_sign": {"agree": 3, "disagree": 0}, "on_each_pair's_order": {"agree": 3, "disagree": 0}, "mean_difference": -8.7, "mean_absolute_difference_as_percent_of_the_mean_size": 20.4, "mean_absolute_difference_in_changes_between_members_as_percent_of_their_mean_size": 29.9}, "ωB97M-V in C-PCM against ωB97M-V": {"on_each_member's_sign": {"agree": 3, "disagree": 0}, "on_each_pair's_order": {"agree": 3, "disagree": 0}, "mean_difference": 14.5, "mean_absolute_difference_as_percent_of_the_mean_size": 17.1, "mean_absolute_difference_in_changes_between_members_as_percent_of_their_mean_size": 12.8}}}, {"quantity": "the path's highest free energy above the separate reactants at 25 °C, in kJ/mol", "methods_and_checks": ["Each cluster is a free molecule, whose name gives the bond that breaks after a dash, or as atoms 1 and 2 of its SMILES, and one step's rate isn't a film's etch rate. The functionals' values are def2-TZVPD single points by PySCF 2.15.1, in SMD water unless another continuum is named, on B3LYP-D4's structures, which a learned potential proposed, and with B3LYP-D4's vibrations. Any CCSD(T) is Psi4 1.11's DLPNO, with MP2's correction to the basis limit and ωB97M-V's solvation. The separate reactants are the cluster alone, and the etchant with its waters, each at 1 mol/L but for water, which is pure. Every method's barrier is along the path whose top is the lowest found by ωB97M-V, though it may start from a minimum beside that path, and every method's highest free energy is on that same path, which needn't be the lowest by the other methods. These calculations missed their check against measurements. ωB97M-V's barriers are 13 kJ/mol (17%) off on average for molecules in water, and order 49 of 53 clearly different pairs rightly, but its differences are about as far off as the measured ones are large. Against films' etch rates it's 27 kJ/mol (30%) off for Si, Ge and their compounds, and 44 (54%) too low for metals' oxides. It orders only 24 of 35 clear pairs of films rightly, and wrongly makes nitride faster than silica in dilute HF, and Ge slower than Si in H₂O₂.", "A metal starts with at most four neighbours here, fewer than it has in many solids, and so may react far more easily than its film. Its levels include its uptake of water, which is taken to be fast, so they aren't like for like with a nonmetal's. It can take up only the case's own few waters, which it shares with any second metal, so it may still have too few.", "Water's own path also runs in such a bath, so a barrier above water's doesn't mean that this etchant slows the step."], "members": [{"member": "Al(OH)₂(H₂O)–SbH₂", "ωB97M-V": 13.8, "PBE0-D3(BJ)": 22.3, "r²SCAN-D4": 15.3, "LC-ωPBE-D3(BJ)": 26.6, "ωB97M-V in C-PCM": 15.6}, {"member": "Ga(OH)₂(H₂O)–SbH₂", "ωB97M-V": 83.5, "PBE0-D3(BJ)": 68.4, "r²SCAN-D4": 68.6, "LC-ωPBE-D3(BJ)": 68.1, "ωB97M-V in C-PCM": 94.3}, {"member": "In(OH)₂(H₂O)–SbH₂", "ωB97M-V": 90.1, "PBE0-D3(BJ)": 83.6, "r²SCAN-D4": 77.1, "LC-ωPBE-D3(BJ)": 77.5, "ωB97M-V in C-PCM": 90.5}], "agreement": {"margin": 4.0, "all methods": {"on_each_member's_sign": {"agree": 3, "disagree": 0}, "on_each_pair's_order": {"agree": 2, "disagree": 0, "too_close_to_tell": 1}}, "PBE0-D3(BJ) against ωB97M-V": {"on_each_member's_sign": {"agree": 3, "disagree": 0}, "on_each_pair's_order": {"agree": 3, "disagree": 0}, "mean_difference": -4.37, "mean_absolute_difference_as_percent_of_the_mean_size": 16.1, "mean_absolute_difference_in_changes_between_members_as_percent_of_their_mean_size": 30.9}, "r²SCAN-D4 against ωB97M-V": {"on_each_member's_sign": {"agree": 3, "disagree": 0}, "on_each_pair's_order": {"agree": 3, "disagree": 0}, "mean_difference": -8.8, "mean_absolute_difference_as_percent_of_the_mean_size": 15.7, "mean_absolute_difference_in_changes_between_members_as_percent_of_their_mean_size": 21.5}, "LC-ωPBE-D3(BJ) against ωB97M-V": {"on_each_member's_sign": {"agree": 3, "disagree": 0}, "on_each_pair's_order": {"agree": 3, "disagree": 0}, "mean_difference": -5.07, "mean_absolute_difference_as_percent_of_the_mean_size": 21.8, "mean_absolute_difference_in_changes_between_members_as_percent_of_their_mean_size": 37.0}, "ωB97M-V in C-PCM against ωB97M-V": {"on_each_member's_sign": {"agree": 3, "disagree": 0}, "on_each_pair's_order": {"agree": 2, "disagree": 0, "too_close_to_tell": 1}, "mean_difference": 4.33, "mean_absolute_difference_as_percent_of_the_mean_size": 6.9, "mean_absolute_difference_in_changes_between_members_as_percent_of_their_mean_size": 13.6}}}]}